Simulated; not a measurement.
{"series": "The (112) films of TaAs (TaAs type) whose faces are the two unlike sides of one cut, with the upper ending in Ta", "what_changes": "the thickness", "about": "These values are gathered from the members' own records, and the series may have further members that aren't given here. A pair of members is compared in the methods that have both. The methods disagree on it if two put it in opposite orders, each by more than any stated margin, and it's otherwise too close to tell if one is within that margin. Signs are counted likewise. A percentage is null where the mean size is within the margin. Agreement between methods doesn't show that they're right.", "quantities": [{"quantity": "the ballistic conductance per area along [1-10], in 1/(fΩ m²)", "methods_and_checks": ["Plane-wave DFT in VASP, for perfect, free-standing cuts through the crystal, relaxed in r²SCAN in their shortest repeat, and scaled to each other method's lattice. PBEsol+SOC has spin–orbit coupling. Sizes are nominal. The ballistic conductance counts the open channels at 300 K, and isn't a resistivity. It hasn't been checked against measurements."], "members": [{"member": "0.45 nm, of Ta4As4", "note": "In r²SCAN, PBEsol and RPBE it has a gap, so only thermal carriers conduct, and their number is very unsure, as these functionals usually underestimate gaps. The work function is then counted from within that gap. In PBEsol+SOC the conductance changes by over half within 0.1 eV of the chemical potential, so a small error in the levels would move it much.", "r²SCAN": 0.0068, "PBEsol": 0.0322, "RPBE": 0.0219, "PBEsol+SOC": 0.0449}, {"member": "0.67 nm, of Ta6As6", "note": "It has moments in r²SCAN, unlike the bulk in these runs. r²SCAN tends to overestimate a metal's moments, so they may be too large or spurious. The methods differ by over half on the largest moment, which is part of their spread. In r²SCAN, PBEsol and PBEsol+SOC the conductance changes by over half within 0.1 eV of the chemical potential, so a small error in the levels would move it much.", "r²SCAN": 0.174, "PBEsol": 0.311, "RPBE": 0.245, "PBEsol+SOC": 0.273}, {"member": "1.12 nm, of Ta10As10", "note": "It has moments in r²SCAN, unlike the bulk in these runs. r²SCAN tends to overestimate a metal's moments, so they may be too large or spurious. The methods differ by over half on the largest moment, which is part of their spread. In r²SCAN the conductance changes by over half within 0.1 eV of the chemical potential, so a small error in the levels would move it much.", "r²SCAN": 0.0619, "PBEsol": 0.241, "RPBE": 0.156, "PBEsol+SOC": 0.236}, {"member": "1.80 nm, of Ta16As16", "note": "It has moments in r²SCAN, unlike the bulk in these runs. r²SCAN tends to overestimate a metal's moments, so they may be too large or spurious. The methods differ by over half on the largest moment, which is part of their spread. PBEsol's state has some spin, which PBEsol+SOC leaves out, so their difference needn't have the size, or even the sign, of spin–orbit coupling's own effect. In r²SCAN the conductance changes by over half within 0.1 eV of the chemical potential, so a small error in the levels would move it much.", "r²SCAN": 0.0679, "PBEsol": 0.148, "RPBE": 0.121, "PBEsol+SOC": 0.143}, {"member": "2.92 nm, of Ta26As26", "note": "It has moments in r²SCAN, unlike the bulk in these runs. r²SCAN tends to overestimate a metal's moments, so they may be too large or spurious. The methods differ by over half on the largest moment, which is part of their spread. PBEsol's state has some spin, which PBEsol+SOC leaves out, so their difference needn't have the size, or even the sign, of spin–orbit coupling's own effect. In r²SCAN the conductance changes by over half within 0.1 eV of the chemical potential, so a small error in the levels would move it much.", "r²SCAN": 0.0635, "PBEsol": 0.0977, "RPBE": 0.0898, "PBEsol+SOC": 0.0992}], "agreement": {"margin": 0.001, "all methods": {"on_each_member's_sign": {"agree": 5, "disagree": 0}, "on_each_pair's_order": {"agree": 8, "disagree": 2}}, "PBEsol against r²SCAN": {"on_each_member's_sign": {"agree": 5, "disagree": 0}, "on_each_pair's_order": {"agree": 8, "disagree": 2}, "mean_difference": 0.0912, "mean_absolute_difference_as_percent_of_the_mean_size": 121.8, "mean_absolute_difference_in_changes_between_members_as_percent_of_their_mean_size": 120.5}, "RPBE against r²SCAN": {"on_each_member's_sign": {"agree": 5, "disagree": 0}, "on_each_pair's_order": {"agree": 8, "disagree": 2}, "mean_difference": 0.0519, "mean_absolute_difference_as_percent_of_the_mean_size": 69.4, "mean_absolute_difference_in_changes_between_members_as_percent_of_their_mean_size": 59.5}, "PBEsol+SOC against r²SCAN": {"on_each_member's_sign": {"agree": 5, "disagree": 0}, "on_each_pair's_order": {"agree": 8, "disagree": 2}, "mean_difference": 0.0844, "mean_absolute_difference_as_percent_of_the_mean_size": 112.8, "mean_absolute_difference_in_changes_between_members_as_percent_of_their_mean_size": 99.2}}}, {"quantity": "the ballistic conductance per area along [11-1], in 1/(fΩ m²)", "methods_and_checks": ["Plane-wave DFT in VASP, for perfect, free-standing cuts through the crystal, relaxed in r²SCAN in their shortest repeat, and scaled to each other method's lattice. PBEsol+SOC has spin–orbit coupling. Sizes are nominal. The ballistic conductance counts the open channels at 300 K, and isn't a resistivity. It hasn't been checked against measurements."], "members": [{"member": "0.45 nm, of Ta4As4", "note": "In r²SCAN, PBEsol and RPBE it has a gap, so only thermal carriers conduct, and their number is very unsure, as these functionals usually underestimate gaps. The work function is then counted from within that gap. In PBEsol+SOC the conductance changes by over half within 0.1 eV of the chemical potential, so a small error in the levels would move it much.", "r²SCAN": 0.0073, "PBEsol": 0.0345, "RPBE": 0.0235, "PBEsol+SOC": 0.0461}, {"member": "0.67 nm, of Ta6As6", "note": "It has moments in r²SCAN, unlike the bulk in these runs. r²SCAN tends to overestimate a metal's moments, so they may be too large or spurious. The methods differ by over half on the largest moment, which is part of their spread. In r²SCAN, PBEsol and PBEsol+SOC the conductance changes by over half within 0.1 eV of the chemical potential, so a small error in the levels would move it much.", "r²SCAN": 0.124, "PBEsol": 0.233, "RPBE": 0.196, "PBEsol+SOC": 0.204}, {"member": "1.12 nm, of Ta10As10", "note": "It has moments in r²SCAN, unlike the bulk in these runs. r²SCAN tends to overestimate a metal's moments, so they may be too large or spurious. The methods differ by over half on the largest moment, which is part of their spread. In r²SCAN the conductance changes by over half within 0.1 eV of the chemical potential, so a small error in the levels would move it much.", "r²SCAN": 0.0682, "PBEsol": 0.198, "RPBE": 0.202, "PBEsol+SOC": 0.191}, {"member": "1.80 nm, of Ta16As16", "note": "It has moments in r²SCAN, unlike the bulk in these runs. r²SCAN tends to overestimate a metal's moments, so they may be too large or spurious. The methods differ by over half on the largest moment, which is part of their spread. PBEsol's state has some spin, which PBEsol+SOC leaves out, so their difference needn't have the size, or even the sign, of spin–orbit coupling's own effect. In r²SCAN the conductance changes by over half within 0.1 eV of the chemical potential, so a small error in the levels would move it much.", "r²SCAN": 0.0587, "PBEsol": 0.178, "RPBE": 0.166, "PBEsol+SOC": 0.148}, {"member": "2.92 nm, of Ta26As26", "note": "It has moments in r²SCAN, unlike the bulk in these runs. r²SCAN tends to overestimate a metal's moments, so they may be too large or spurious. The methods differ by over half on the largest moment, which is part of their spread. PBEsol's state has some spin, which PBEsol+SOC leaves out, so their difference needn't have the size, or even the sign, of spin–orbit coupling's own effect. In r²SCAN the conductance changes by over half within 0.1 eV of the chemical potential, so a small error in the levels would move it much.", "r²SCAN": 0.048, "PBEsol": 0.127, "RPBE": 0.11, "PBEsol+SOC": 0.106}], "agreement": {"margin": 0.0007, "all methods": {"on_each_member's_sign": {"agree": 5, "disagree": 0}, "on_each_pair's_order": {"agree": 9, "disagree": 1}}, "PBEsol against r²SCAN": {"on_each_member's_sign": {"agree": 5, "disagree": 0}, "on_each_pair's_order": {"agree": 10, "disagree": 0}, "mean_difference": 0.0929, "mean_absolute_difference_as_percent_of_the_mean_size": 151.6, "mean_absolute_difference_in_changes_between_members_as_percent_of_their_mean_size": 96.8}, "RPBE against r²SCAN": {"on_each_member's_sign": {"agree": 5, "disagree": 0}, "on_each_pair's_order": {"agree": 9, "disagree": 1}, "mean_difference": 0.0783, "mean_absolute_difference_as_percent_of_the_mean_size": 127.8, "mean_absolute_difference_in_changes_between_members_as_percent_of_their_mean_size": 110.6}, "PBEsol+SOC against r²SCAN": {"on_each_member's_sign": {"agree": 5, "disagree": 0}, "on_each_pair's_order": {"agree": 10, "disagree": 0}, "mean_difference": 0.0778, "mean_absolute_difference_as_percent_of_the_mean_size": 127.0, "mean_absolute_difference_in_changes_between_members_as_percent_of_their_mean_size": 78.6}}}, {"quantity": "the excess energy over the bulk and any surplus element, for the nominal surface, as a mean of both faces, in J/m²", "methods_and_checks": ["Plane-wave DFT in VASP, for perfect, free-standing cuts through the crystal, relaxed in r²SCAN in their shortest repeat, and scaled to each other method's lattice. PBEsol+SOC has spin–orbit coupling. Sizes are nominal. The ballistic conductance counts the open channels at 300 K, and isn't a resistivity. It hasn't been checked against measurements."], "members": [{"member": "0.45 nm, of Ta4As4", "note": "In r²SCAN, PBEsol and RPBE it has a gap, so only thermal carriers conduct, and their number is very unsure, as these functionals usually underestimate gaps. The work function is then counted from within that gap. In PBEsol+SOC the conductance changes by over half within 0.1 eV of the chemical potential, so a small error in the levels would move it much.", "r²SCAN": 1.41, "PBEsol": 1.63, "RPBE": 1.14}, {"member": "0.67 nm, of Ta6As6", "note": "It has moments in r²SCAN, unlike the bulk in these runs. r²SCAN tends to overestimate a metal's moments, so they may be too large or spurious. The methods differ by over half on the largest moment, which is part of their spread. In r²SCAN, PBEsol and PBEsol+SOC the conductance changes by over half within 0.1 eV of the chemical potential, so a small error in the levels would move it much.", "r²SCAN": 1.96, "PBEsol": 2.16, "RPBE": 1.66}, {"member": "1.12 nm, of Ta10As10", "note": "It has moments in r²SCAN, unlike the bulk in these runs. r²SCAN tends to overestimate a metal's moments, so they may be too large or spurious. The methods differ by over half on the largest moment, which is part of their spread. In r²SCAN the conductance changes by over half within 0.1 eV of the chemical potential, so a small error in the levels would move it much.", "r²SCAN": 1.93, "PBEsol": 2.14, "RPBE": 1.65}, {"member": "1.80 nm, of Ta16As16", "note": "It has moments in r²SCAN, unlike the bulk in these runs. r²SCAN tends to overestimate a metal's moments, so they may be too large or spurious. The methods differ by over half on the largest moment, which is part of their spread. PBEsol's state has some spin, which PBEsol+SOC leaves out, so their difference needn't have the size, or even the sign, of spin–orbit coupling's own effect. In r²SCAN the conductance changes by over half within 0.1 eV of the chemical potential, so a small error in the levels would move it much.", "r²SCAN": 1.94, "PBEsol": 2.14, "RPBE": 1.65}, {"member": "2.92 nm, of Ta26As26", "note": "It has moments in r²SCAN, unlike the bulk in these runs. r²SCAN tends to overestimate a metal's moments, so they may be too large or spurious. The methods differ by over half on the largest moment, which is part of their spread. PBEsol's state has some spin, which PBEsol+SOC leaves out, so their difference needn't have the size, or even the sign, of spin–orbit coupling's own effect. In r²SCAN the conductance changes by over half within 0.1 eV of the chemical potential, so a small error in the levels would move it much.", "r²SCAN": 1.94, "PBEsol": 2.14, "RPBE": 1.65}], "agreement": {"margin": 0.03, "all methods": {"on_each_member's_sign": {"agree": 5, "disagree": 0}, "on_each_pair's_order": {"agree": 4, "disagree": 0, "too_close_to_tell": 6}}, "PBEsol against r²SCAN": {"on_each_member's_sign": {"agree": 5, "disagree": 0}, "on_each_pair's_order": {"agree": 4, "disagree": 0, "too_close_to_tell": 6}, "mean_difference": 0.206, "mean_absolute_difference_as_percent_of_the_mean_size": 11.2, "mean_absolute_difference_in_changes_between_members_as_percent_of_their_mean_size": 4.5}, "RPBE against r²SCAN": {"on_each_member's_sign": {"agree": 5, "disagree": 0}, "on_each_pair's_order": {"agree": 4, "disagree": 0, "too_close_to_tell": 6}, "mean_difference": -0.286, "mean_absolute_difference_as_percent_of_the_mean_size": 15.6, "mean_absolute_difference_in_changes_between_members_as_percent_of_their_mean_size": 6.3}}}]}